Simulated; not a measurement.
{"material": "P2₁/c ZrO₂(11-1) on Cmc2₁ Ag₂GeS₃(100)", "family": "junctions of semiconductors and insulators", "design": {"substrate": "Ag2GeS3", "film": "ZrO2", "fit": 1}, "method": "One abrupt interface between two stoichiometric slabs in vacuum, at 0 K, with the film strained to the substrate. Indices are on the axes of each space group's standard setting. Each crystal was relaxed beforehand in r²SCAN+rVV10 in VASP. The learned potential PET-MAD ranked its faces and endings, and with D3 chose the arrangement, and but for magnetic metals and some other magnets set the film's thinning and inner displacements and each slab's far face, which DFT holds as they are. r²SCAN+rVV10 in our DFT code (PAW, 480 eV, dipole correction) relaxed up to 6 Å on each side of the interface, and the same atoms of each slab alone, for up to three pairs of endings. The values are those of the pair with the highest work of separation less the cost of its two cuts, which is the potential's less what the bare slabs gain in DFT. Band edges are those of the unstrained bulk crystals in HSE06, plus any spin–orbit shift from r²SCAN in VASP, lined up by the atoms' potentials in each slab's middle, and followed to the interface along any field there.", "check_against_measurements": {"summary": "The valence offsets were compared with published measurements on 103 pairs, whatever face was measured, and the conduction offsets on 40, many of them derived from measured gaps. They were 0.91 and 0.93 eV off (root mean square). Half of the valence offsets were within 0.38 eV, but 19 missed by over 1 eV, and the worst by 3.9 eV. Sorted afterwards, those with a face that is said to be made neutral by a partly filled plane, or with a warning of a field, did no better than predicting no change, and those with a gap of over 6 eV were about 1.2 eV off. The work and the dipole are unchecked. About a fifth of the library was added after this comparison: most of its magnets, ordered alloys and semimetals, every crystal of over 24 atoms, and those with Pr, Nd or a noble gas.", "properties": {"valence offset": {"bar": "missed, with a mean error in a change of 0.92 eV, against a bar of 0.35 and 1.76 for predicting no change", "least_change_taken_as_resolved": "0.95 eV"}, "conduction offset": {"bar": "missed, with a mean error in a change of 0.70 eV, against a bar of 0.35 and 1.42 for predicting no change", "least_change_taken_as_resolved": "0.95 eV"}}}, "warnings": ["Nothing tests how far the two crystals would react in time, or whether this interface could be grown. Other faces, endings or oxygen contents can give very different values."], "substrate": {"formula": "Ag2GeS3", "space_group": "Cmc2_1", "lattice_lengths_A": [11.71, 6.995, 6.43], "face": "(100)", "cells_in_the_ending": 1, "outer_planes_before_relaxing": "Ag₂S₂, Ge₂S₂ at 1.8 Å", "on_the_relaxed_bare_face": "each element's outermost atom lies at a depth of 0.0 Å for S, 0.7 Å for Ag and 1.9 Å for Ge", "hse06_gap_eV": 1.62, "r2scan_rvv10_gap_without_spin_orbit_coupling_eV": 0.92, "spin_orbit_coupling_included": true, "bare_ionisation_energy_eV": 6.19, "bare_electron_affinity_eV": 4.57}, "film": {"formula": "ZrO2", "space_group": "P2_1/c", "lattice_lengths_A": [5.141, 5.22, 5.318], "face": "(11-1)", "cells_in_the_ending": 1, "outer_planes_before_relaxing": "O, O₂ at 0.5 Å, Zr₂O at 1.0 Å, Zr₂O at 1.4 Å", "on_the_relaxed_bare_face": "each element's outermost atom lies at a depth of 0.0 Å for O and 0.9 Å for Zr", "note": "The lattice lengths are the unstrained crystal's, and the bare levels the strained film's.", "hse06_gap_eV": 5.2, "r2scan_rvv10_gap_without_spin_orbit_coupling_eV": 4.13, "spin_orbit_coupling_included": true, "bare_ionisation_energy_eV": 7.83, "bare_electron_affinity_eV": 2.63}, "fit": "2 cells of ZrO₂(11-1) on 2 of Ag₂GeS₃(100), with [101] along [010], in 90.0 Å² and 240 atoms; the film is strained by +3.5% and −2.3% in the plane and −0.2% along its normal", "values": {"valence_offset_eV": -1.95, "conduction_offset_eV": 1.63, "work_of_separation_J_per_m2": 0.41, "shortest_distance_across_A": 2.38, "interface_dipole_eV": -0.31, "alignment": "straddling (type I), with the lower conduction edge in Ag₂GeS₃ and the higher valence edge in Ag₂GeS₃"}, "standard_errors": {}, "definitions": {"valence_offset_eV": "The film's valence edge less the substrate's.", "conduction_offset_eV": "The film's conduction edge less the substrate's.", "work_of_separation_J_per_m2": "The energy to part the interface into two relaxed slabs, with the film still strained.", "shortest_distance_across_A": "The shortest distance between an atom of the substrate and one of the film.", "interface_dipole_eV": "How far joining raises the film's levels against the substrate's, from where a common vacuum level puts them."}, "search": ["the learned potential PET-MAD, with D3's dispersion, relaxed 32 placings, and has a work of separation of 0.40 J/m² for this one", "Ag₂GeS₃ ends, before relaxing and in one cell of its face, in Ag₂S₂, Ge₂S₂ at 1.8 Å", "ZrO₂ ends, before relaxing and in one cell of its face, in O, O₂ at 0.5 Å, Zr₂O at 1.0 Å, Zr₂O at 1.4 Å"], "other_endings": [], "bonding": "shortest distance across 2.38 Å (O–Ag, the film's atom first); contacts within 1.17 times their covalent radii and 0.7 Å of both atoms' shortest: O–Ag 1.1 per nm² at 2.38 Å, Zr–S 2.2 per nm² at 2.97–3.25 Å", "structure": {"cell_A": [[0.0, 6.995, 0.0], [-12.861, 0.0, 0.0], [0.0, 0.0, 56.0]], "symbols": "S S Ag Ag Ge Ge S S Ag Ag S S S S Ag Ag Ge Ge S S Ag Ag S S S S Ag Ag Ge Ge S S Ag Ag S S S S Ag Ag Ge Ge S S Ag Ag S S S S Ag Ag Ge Ge S S Ag Ag S S S S Ag Ag Ge Ge S S Ag Ag S S S S Ag Ag Ge Ge S S Ag Ag S S S S Ag Ag Ge Ge S S Ag Ag S S O O O Zr O Zr Zr O Zr O O O O O O Zr O Zr Zr O Zr O O O O O O Zr O Zr Zr O Zr O O O O O O Zr O Zr Zr O Zr O O O O O O Zr O Zr Zr O Zr O O O O O O Zr O Zr Zr O Zr O O O O O O Zr O Zr Zr O Zr O O O O O O Zr O Zr Zr O Zr O O O O O O Zr O Zr Zr O Zr O O O O O O Zr O Zr Zr O Zr O O O O O O Zr O Zr Zr O Zr O O O O O O Zr O Zr Zr O Zr O O O", "substrate_atoms": 96, "positions_from_the_learned_potential_A": [[-5.7, 2.04, 7.27], [-2.49, 4.96, 7.27], [-3.41, 2.77, 7.92], [-0.21, 4.23, 7.92], [-3.01, 5.89, 9.15], [-6.22, 1.11, 9.15], [-5.33, 6.01, 9.22], [-2.12, 0.99, 9.22], [-12.85, 4.48, 11.0], [-3.21, 2.52, 11.0], [-2.47, 4.89, 11.02], [-5.69, 2.11, 11.02], [-5.72, 5.64, 13.19], [-2.5, 1.36, 13.19], [-3.22, 5.96, 13.23], [-0.01, 1.04, 13.23], [-3.03, 2.38, 15.03], [-6.25, 4.62, 15.03], [-5.37, 2.51, 15.03], [-2.15, 4.49, 15.03], [-0.01, 1.04, 16.84], [-3.22, 5.96, 16.84], [-2.5, 1.36, 16.88], [-5.72, 5.64, 16.88], [-5.72, 2.14, 19.04], [-2.5, 4.86, 19.04], [-3.22, 2.46, 19.09], [-0.01, 4.53, 19.09], [-3.03, 5.87, 20.89], [-6.25, 1.12, 20.89], [-5.37, 6.01, 20.89], [-2.15, 0.99, 20.89], [-0.01, 4.53, 22.69], [-3.22, 2.46, 22.69], [-2.5, 4.86, 22.73], [-5.72, 2.14, 22.73], [-5.59, 5.53, 24.94], [-2.59, 1.41, 24.96], [-3.1, 5.97, 24.96], [-0.2, 0.8, 24.78], [-2.99, 2.36, 26.88], [-6.12, 4.58, 26.83], [-5.31, 2.43, 27.03], [-2.08, 4.46, 26.75], [-12.72, 0.61, 27.98], [-2.84, 5.88, 28.76], [-2.19, 1.37, 28.66], [-5.43, 5.59, 28.65], [-12.13, 2.04, 7.27], [-8.92, 4.96, 7.27], [-9.84, 2.77, 7.92], [-6.64, 4.23, 7.92], [-9.44, 5.89, 9.15], [-12.65, 1.11, 9.15], [-11.76, 6.01, 9.22], [-8.55, 0.99, 9.22], [-6.42, 4.48, 11.0], [-9.64, 2.52, 11.0], [-8.9, 4.89, 11.02], [-12.12, 2.11, 11.02], [-12.15, 5.64, 13.19], [-8.93, 1.36, 13.19], [-9.65, 5.96, 13.23], [-6.44, 1.04, 13.23], [-9.46, 2.38, 15.03], [-12.68, 4.62, 15.03], [-11.8, 2.51, 15.03], [-8.59, 4.49, 15.03], [-6.44, 1.04, 16.84], [-9.65, 5.96, 16.84], [-8.93, 1.36, 16.88], [-12.15, 5.64, 16.88], [-12.15, 2.14, 19.04], [-8.93, 4.86, 19.04], [-9.65, 2.46, 19.09], [-6.44, 4.53, 19.09], [-9.46, 5.87, 20.89], [-12.68, 1.12, 20.89], [-11.8, 6.01, 20.89], [-8.59, 0.99, 20.89], [-6.44, 4.53, 22.69], [-9.65, 2.46, 22.69], [-8.93, 4.86, 22.73], [-12.15, 2.14, 22.73], [-12.03, 5.58, 24.92], [-8.68, 1.46, 24.78], [-9.56, 6.13, 24.92], [-6.18, 0.97, 25.08], [-9.41, 2.52, 26.52], [-12.63, 4.48, 26.72], [-11.76, 2.42, 26.41], [-8.47, 4.61, 26.72], [-6.89, 0.51, 28.42], [-9.89, 6.45, 28.04], [-9.03, 1.69, 28.45], [-11.97, 5.28, 28.64], [-9.5, 3.55, 48.73], [-10.29, 0.43, 48.3], [-7.08, 5.39, 48.23], [-9.28, 5.31, 47.84], [-11.33, 5.19, 47.59], [-5.76, 3.71, 47.56], [-6.42, 0.26, 47.32], [-7.29, 2.2, 47.78], [-9.32, 2.09, 47.36], [-11.43, 2.31, 46.76], [-8.35, 0.07, 46.62], [-8.97, 4.07, 46.29], [-5.56, 3.56, 45.59], [-6.19, 0.61, 45.22], [-9.49, 1.87, 45.07], [-5.21, 5.58, 44.67], [-7.23, 5.37, 44.43], [-8.19, 0.33, 44.44], [-8.74, 3.94, 44.29], [-9.7, 5.9, 44.27], [-5.25, 2.18, 44.04], [-7.4, 2.41, 43.64], [-10.73, 3.65, 43.52], [-5.01, 4.2, 43.14], [-7.83, 0.18, 42.43], [-8.55, 4.22, 42.05], [-5.43, 1.96, 41.91], [-7.6, 2.18, 41.52], [-9.6, 1.96, 41.31], [-10.51, 3.92, 41.27], [-11.13, 0.55, 41.14], [-5.61, 6.0, 41.1], [-7.61, 5.79, 40.89], [-9.78, 6.01, 40.5], [-6.67, 3.74, 40.36], [-7.38, 0.79, 39.98], [-10.19, 3.77, 39.27], [-10.91, 0.81, 38.89], [-7.8, 5.54, 38.75], [-9.97, 5.76, 38.36], [-5.54, 2.05, 38.16], [-6.45, 4.01, 38.11], [-7.06, 0.64, 37.98], [-7.97, 2.59, 37.94], [-9.98, 2.38, 37.73], [-5.72, 6.1, 37.34], [-9.03, 0.34, 37.2], [-9.75, 4.38, 36.82], [-6.13, 3.86, 36.11], [-6.83, 0.89, 35.72], [-10.18, 2.14, 35.61], [-5.89, 5.85, 35.2], [-7.88, 5.64, 34.97], [-8.83, 0.61, 35.0], [-9.41, 4.22, 34.82], [-10.36, 6.17, 34.84], [-5.92, 2.48, 34.59], [-8.09, 2.69, 34.2], [-11.41, 3.92, 34.0], [-5.56, 4.48, 33.66], [-8.66, 0.48, 33.01], [-9.26, 4.5, 32.65], [-6.15, 2.24, 32.52], [-8.26, 2.47, 31.98], [-10.28, 2.35, 31.52], [-11.18, 4.28, 31.88], [-5.4, 4.34, 31.66], [-6.25, 6.35, 31.8], [-8.27, 6.18, 31.52], [-10.44, 6.22, 31.05], [-7.34, 4.14, 31.03], [-7.94, 0.98, 30.66], [-3.07, 0.06, 48.73], [-3.86, 3.92, 48.3], [-0.65, 1.89, 48.23], [-2.85, 1.81, 47.84], [-4.9, 1.69, 47.59], [-12.19, 0.22, 47.56], [-12.85, 3.76, 47.32], [-0.86, 5.69, 47.78], [-2.89, 5.59, 47.36], [-5.0, 5.8, 46.76], [-1.92, 3.56, 46.62], [-2.54, 0.57, 46.29], [-11.99, 0.06, 45.59], [-12.62, 4.11, 45.22], [-3.05, 5.37, 45.07], [-11.64, 2.08, 44.67], [-0.8, 1.87, 44.43], [-1.76, 3.83, 44.44], [-2.31, 0.44, 44.29], [-3.26, 2.4, 44.27], [-11.68, 5.68, 44.04], [-0.97, 5.91, 43.64], [-4.3, 0.16, 43.52], [-11.44, 0.7, 43.14], [-1.4, 3.68, 42.43], [-2.12, 0.72, 42.05], [-11.86, 5.45, 41.91], [-1.17, 5.67, 41.52], [-3.17, 5.46, 41.31], [-4.08, 0.42, 41.27], [-4.7, 4.04, 41.14], [-12.04, 2.5, 41.1], [-1.18, 2.29, 40.89], [-3.35, 2.51, 40.5], [-0.24, 0.25, 40.36], [-0.95, 4.29, 39.98], [-3.76, 0.27, 39.27], [-4.48, 4.31, 38.89], [-1.37, 2.04, 38.75], [-3.54, 2.27, 38.36], [-11.97, 5.55, 38.16], [-0.02, 0.51, 38.11], [-0.63, 4.13, 37.98], [-1.54, 6.09, 37.94], [-3.55, 5.88, 37.73], [-12.15, 2.6, 37.34], [-2.6, 3.83, 37.2], [-3.32, 0.88, 36.82], [-12.56, 0.36, 36.11], [-0.41, 4.39, 35.72], [-3.73, 5.64, 35.6], [-12.33, 2.37, 35.22], [-1.45, 2.15, 34.98], [-2.4, 4.11, 34.93], [-2.95, 0.73, 34.82], [-3.9, 2.68, 34.81], [-12.35, 5.97, 34.58], [-1.66, 6.18, 34.17], [-4.93, 0.45, 34.04], [-12.02, 1.0, 33.65], [-2.13, 3.97, 32.92], [-2.78, 1.01, 32.6], [-12.56, 5.73, 32.48], [-1.83, 5.98, 31.94], [-3.86, 5.89, 31.51], [-4.73, 0.8, 31.95], [-11.78, 0.84, 31.69], [-12.69, 2.87, 31.54], [-1.9, 2.73, 31.29], [-4.1, 2.71, 31.06], [-0.82, 0.58, 30.99], [-1.77, 4.56, 30.45]], "relaxed_positions_A": [[-5.7, 2.04, 7.27], [-2.49, 4.96, 7.27], [-3.41, 2.77, 7.92], [-0.21, 4.23, 7.92], [-3.01, 5.89, 9.15], [-6.22, 1.11, 9.15], [-5.33, 6.01, 9.22], [-2.12, 0.99, 9.22], [-12.85, 4.48, 11.0], [-3.21, 2.52, 11.0], [-2.47, 4.89, 11.02], [-5.69, 2.11, 11.02], [-5.72, 5.64, 13.19], [-2.5, 1.36, 13.19], [-3.22, 5.96, 13.23], [-0.01, 1.04, 13.23], [-3.03, 2.38, 15.03], [-6.25, 4.62, 15.03], [-5.37, 2.51, 15.03], [-2.15, 4.49, 15.03], [-0.01, 1.04, 16.84], [-3.22, 5.96, 16.84], [-2.5, 1.36, 16.88], [-5.72, 5.64, 16.88], [-5.72, 2.14, 19.04], [-2.5, 4.86, 19.04], [-3.22, 2.46, 19.09], [-0.01, 4.53, 19.09], [-3.03, 5.87, 20.89], [-6.25, 1.12, 20.89], [-5.37, 6.01, 20.89], [-2.15, 0.99, 20.89], [-0.01, 4.53, 22.69], [-3.22, 2.46, 22.69], [-2.5, 4.86, 22.73], [-5.72, 2.14, 22.73], [-5.62, 5.55, 24.94], [-2.61, 1.39, 24.96], [-3.13, 5.94, 24.96], [-0.2, 0.84, 24.76], [-3.01, 2.37, 26.87], [-6.13, 4.58, 26.83], [-5.33, 2.44, 27.03], [-2.09, 4.46, 26.74], [-12.76, 0.62, 27.96], [-2.83, 5.85, 28.77], [-2.22, 1.37, 28.66], [-5.44, 5.59, 28.65], [-12.13, 2.04, 7.27], [-8.92, 4.96, 7.27], [-9.84, 2.77, 7.92], [-6.64, 4.23, 7.92], [-9.44, 5.89, 9.15], [-12.65, 1.11, 9.15], [-11.76, 6.01, 9.22], [-8.55, 0.99, 9.22], [-6.42, 4.48, 11.0], [-9.64, 2.52, 11.0], [-8.9, 4.89, 11.02], [-12.12, 2.11, 11.02], [-12.15, 5.64, 13.19], [-8.93, 1.36, 13.19], [-9.65, 5.96, 13.23], [-6.44, 1.04, 13.23], [-9.46, 2.38, 15.03], [-12.68, 4.62, 15.03], [-11.8, 2.51, 15.03], [-8.59, 4.49, 15.03], [-6.44, 1.04, 16.84], [-9.65, 5.96, 16.84], [-8.93, 1.36, 16.88], [-12.15, 5.64, 16.88], [-12.15, 2.14, 19.04], [-8.93, 4.86, 19.04], [-9.65, 2.46, 19.09], [-6.44, 4.53, 19.09], [-9.46, 5.87, 20.89], [-12.68, 1.12, 20.89], [-11.8, 6.01, 20.89], [-8.59, 0.99, 20.89], [-6.44, 4.53, 22.69], [-9.65, 2.46, 22.69], [-8.93, 4.86, 22.73], [-12.15, 2.14, 22.73], [-12.04, 5.6, 24.92], [-8.7, 1.45, 24.79], [-9.56, 6.1, 24.9], [-6.2, 1.01, 25.08], [-9.42, 2.53, 26.53], [-12.63, 4.48, 26.71], [-11.77, 2.42, 26.42], [-8.49, 4.62, 26.73], [-6.91, 0.51, 28.43], [-9.89, 6.46, 28.04], [-9.04, 1.72, 28.47], [-12.0, 5.3, 28.63], [-9.49, 3.55, 48.73], [-10.29, 0.42, 48.3], [-7.08, 5.39, 48.23], [-9.27, 5.31, 47.84], [-11.33, 5.19, 47.59], [-5.75, 3.71, 47.56], [-6.42, 0.26, 47.32], [-7.29, 2.19, 47.78], [-9.32, 2.09, 47.36], [-11.43, 2.31, 46.76], [-8.35, 0.06, 46.62], [-8.97, 4.07, 46.29], [-5.56, 3.56, 45.59], [-6.18, 0.61, 45.22], [-9.48, 1.87, 45.07], [-5.21, 5.57, 44.67], [-7.23, 5.37, 44.43], [-8.19, 0.33, 44.44], [-8.73, 3.93, 44.29], [-9.69, 5.9, 44.27], [-5.25, 2.18, 44.04], [-7.4, 2.41, 43.64], [-10.73, 3.65, 43.52], [-5.01, 4.2, 43.14], [-7.82, 0.18, 42.43], [-8.54, 4.22, 42.05], [-5.43, 1.95, 41.91], [-7.59, 2.18, 41.52], [-9.6, 1.96, 41.31], [-10.51, 3.92, 41.27], [-11.12, 0.55, 41.14], [-5.6, 6.0, 41.1], [-7.61, 5.79, 40.89], [-9.78, 6.01, 40.49], [-6.66, 3.74, 40.36], [-7.38, 0.79, 39.98], [-10.19, 3.76, 39.27], [-10.91, 0.81, 38.89], [-7.79, 5.54, 38.75], [-9.96, 5.76, 38.36], [-5.54, 2.05, 38.15], [-6.45, 4.01, 38.11], [-7.06, 0.63, 37.98], [-7.97, 2.59, 37.94], [-9.97, 2.38, 37.73], [-5.71, 6.1, 37.34], [-9.03, 0.33, 37.2], [-9.74, 4.37, 36.82], [-6.13, 3.85, 36.11], [-6.83, 0.88, 35.72], [-10.17, 2.15, 35.61], [-5.88, 5.85, 35.2], [-7.88, 5.63, 34.96], [-8.83, 0.61, 34.99], [-9.4, 4.22, 34.81], [-10.36, 6.17, 34.85], [-5.91, 2.48, 34.59], [-8.08, 2.69, 34.2], [-11.41, 3.93, 34.0], [-5.54, 4.48, 33.66], [-8.66, 0.47, 33.01], [-9.26, 4.5, 32.65], [-6.14, 2.25, 32.51], [-8.25, 2.45, 31.98], [-10.27, 2.35, 31.54], [-11.18, 4.28, 31.87], [-5.39, 4.34, 31.66], [-6.25, 6.34, 31.81], [-8.27, 6.16, 31.51], [-10.43, 6.21, 31.05], [-7.34, 4.13, 31.04], [-7.93, 0.97, 30.67], [-3.06, 0.06, 48.73], [-3.86, 3.92, 48.3], [-0.65, 1.89, 48.23], [-2.84, 1.81, 47.84], [-4.9, 1.69, 47.59], [-12.19, 0.21, 47.56], [-12.85, 3.76, 47.32], [-0.86, 5.69, 47.78], [-2.89, 5.59, 47.36], [-5.0, 5.8, 46.76], [-1.92, 3.56, 46.62], [-2.54, 0.57, 46.29], [-11.99, 0.06, 45.59], [-12.61, 4.11, 45.22], [-3.05, 5.37, 45.07], [-11.64, 2.08, 44.67], [-0.79, 1.87, 44.43], [-1.76, 3.83, 44.44], [-2.3, 0.44, 44.29], [-3.26, 2.4, 44.27], [-11.68, 5.68, 44.04], [-0.97, 5.91, 43.64], [-4.3, 0.16, 43.52], [-11.44, 0.7, 43.14], [-1.39, 3.68, 42.43], [-2.11, 0.72, 42.05], [-11.86, 5.45, 41.91], [-1.16, 5.67, 41.52], [-3.17, 5.46, 41.31], [-4.08, 0.42, 41.27], [-4.69, 4.04, 41.14], [-12.03, 2.5, 41.1], [-1.18, 2.29, 40.89], [-3.35, 2.51, 40.49], [-0.23, 0.24, 40.36], [-0.94, 4.28, 39.98], [-3.76, 0.27, 39.27], [-4.48, 4.31, 38.89], [-1.36, 2.04, 38.75], [-3.53, 2.26, 38.36], [-11.97, 5.55, 38.15], [-0.02, 0.51, 38.11], [-0.63, 4.13, 37.98], [-1.54, 6.09, 37.94], [-3.54, 5.88, 37.73], [-12.14, 2.6, 37.34], [-2.6, 3.83, 37.2], [-3.31, 0.88, 36.82], [-12.56, 0.36, 36.11], [-0.4, 4.39, 35.72], [-3.72, 5.64, 35.6], [-12.32, 2.37, 35.21], [-1.44, 2.15, 34.98], [-2.4, 4.11, 34.93], [-2.95, 0.73, 34.81], [-3.9, 2.68, 34.81], [-12.35, 5.97, 34.58], [-1.65, 6.18, 34.16], [-4.93, 0.46, 34.03], [-12.02, 1.0, 33.65], [-2.12, 3.95, 32.92], [-2.78, 1.0, 32.59], [-12.55, 5.74, 32.47], [-1.82, 5.96, 31.94], [-3.86, 5.88, 31.51], [-4.73, 0.8, 31.94], [-11.78, 0.84, 31.69], [-12.68, 2.87, 31.53], [-1.89, 2.71, 31.29], [-4.09, 2.71, 31.06], [-0.82, 0.58, 30.99], [-1.76, 4.56, 30.46]], "largest_force_eV_per_A": 0.055}, "run_times": ["structure search with the learned potential PET-MAD and D3 (240 atoms): 651 s on 16 vCPUs (AMD EPYC).", "r²SCAN+rVV10 potentials and edges of a bulk crystal in our DFT code, 2 runs (12 atoms): 6 to 7 s each on 16 vCPUs (AMD EPYC).", "HSE06 band edges of a bulk crystal in our DFT code, 2 runs (12 atoms): 7 to 14 s each on 16 vCPUs (AMD EPYC).", "r²SCAN+rVV10 relaxation of a slab in our DFT code, 3 runs (96 to 240 atoms): 90 to 452 s each on 16 vCPUs (AMD EPYC).", "r²SCAN+rVV10 single point of a slab in our DFT code, 3 runs (96 to 240 atoms): 58 to 531 s each on 16 vCPUs (AMD EPYC)."]}